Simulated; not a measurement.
{"reaction": "Ru(C2H5)Cp(CO)2 + Si(OH)(OSiH3)3 → RuCp(OH)(CO)2 + Si(OSiH3)3(CH2CH3)", "site": "Si(OH)(OSiH3)3 stands for a lone silanol. The surface is silica.", "what": "Exchange. It breaks Ru–C and Si–O, and makes Ru–O and Si–C.", "abbreviations": {"Cp": "cyclopentadienyl, C5H5"}, "about": "In area-selective deposition, unwanted growth often starts at a few sites or flaws of the surface that should stay bare. This is one first reaction at such a site, of a precursor, a fragment of one, an inhibitor, a co-reactant or a by-product. The second reactant is a small molecule that stands for one site of a surface, and its other groups only cap the bonds that would go on into the solid. It's free in the gas, so it lacks the solid's stiffness, crowding and neighbouring sites, and a cap that bends round and binds can set a value or a trend. Each molecule is taken as a monomer, though some dimerise, as many of Al's do. The entropies and rates are those of two free molecules, so they don't give a chance of sticking to a surface. The reaction was listed by rule, so the same pair may react faster in another way, and its molecules may never have been made. A complex may be held by a cap, and needn't be the lowest. Formulas show which atoms were joined at the start, and no multiple bonds.", "method": {"program": "PySCF 2.15.1, in Gaussian basis sets with density fitting. Elements beyond Kr have scalar-relativistic core potentials, and lighter ones no relativity.", "search": "The learned potential OrbMol-v2 searched each molecule's shapes, conformers and spins. It sought the path from random guesses with the bonds half made, and by drawing the free molecules together, and followed each saddle down on both sides. Isomers of one complex are taken to interconvert freely.", "structures": "The lowest few forms of each molecule and the lowest path's saddles were relaxed in ωB97X-D3(BJ), in def2-TZVP with def2-SVP on C and H. So were that path's intermediates, and the reactants' complex and the deepest one where the potential binds them by over 34 kJ/mol, in one whole spin. That functional also gave the harmonic vibrations (by finite differences), the dipoles, the Mayer bond orders and the Hirshfeld charges, whose free atoms are spherical, spin-restricted Hartree–Fock ones.", "energies": "Single points on those structures in def2-TZVPD, with no counterpoise correction. ωB97M-V is the main method, and each molecule has the spin that is lowest in it. Open shells are unrestricted, and so is a singlet saddle, pair's complex or molecule with a partly filled d shell, where ωB97X-D3(BJ) finds that lower. Those states were tested for stability only in that functional, from which the others start. The d⁰ molecules of Cr, Ru and Os were tested too, unless a doubt says otherwise, but are taken as open shells only where all four functionals prefer that by 8 kJ/mol or more, since exact exchange favours it. Other singlet molecules are restricted and untested. r²SCAN has no exact exchange, and usually puts barriers too low. Spin–orbit coupling is left out, but for the levels of free O, OH and halogen atoms, which are from separate first-order PBE0 runs in our DFT code.", "thermal_terms": "Ideal gases at 1 bar, of rigid rotors with unscaled harmonic vibrations, each in one conformer. The entropy of modes under about 100 cm⁻¹ is damped by Grimme's formula. All the methods share these terms.", "rates": "Transition-state theory from the free reactants over each saddle, with Eckart's tunnelling. That is in series with their meeting, as hard spheres 5 Å across, and with the products' parting, by detailed balance with such a meeting (or for a single product, with its falling apart at kT/h). They're forward rates, in the limit of high pressure, with any complex in a steady state. An error of 10 kJ/mol changes one eightfold at 300 °C. The shared entropies' error can be tenfold too, and isn't in the spread."}, "known_errors": ["Against measurements on small molecules, ωB97M-V missed three of our five marks. Its reaction enthalpies are off by 7 kJ/mol on average (8%) in 27 cases with no transition metal, which passed, and by 20 (24%) in 14 with one, which missed. Its 16 rates of abstraction are off threefold on average, which passed. Its 12 other rates are off twentyfold, and their changes between like cases by 106%, which missed. The worst are its only two of transition metals: Ti(NMe2)4 with NH3 is ten million times too slow, for no known reason, and Fe(CO)4 with H2, which changes spin, 20,000 times too fast. Its 20 activation energies are off by 7 kJ/mol (42%), which missed. In that order CCSD(T), which lacks that Ti case, is off by 6%, 16%, elevenfold, eightfold and 21%. Four more cases have no calculated rate. Nearly all the rates are of silanes and germanes, and none is of Mo, W, Ru, Rh or Ir, nor of an exchange between centres, a silylation, an addition to an oxo or a transfer of O.", "In 47 random cases with a rate, most of them small, a separate search from other random starts gave one over ten times higher in 1 (2%), by 300,000 times, and over ten times lower in 2.", "DFT refines only the potential's lowest saddle for a stage, unless that fails. ", "No site's model was checked against a measurement on a surface. So a small difference between two sites may be chance."], "molecules": {"Ru(C2H5)Cp(CO)2": {"spin": "singlet", "reacting_bonds": ["Ru–C 2.13 Å, order 0.91"], "charges_e": ["Ru +0.33"], "dipole_D": 2.94, "symmetry_number": 1}, "Si(OH)(OSiH3)3": {"spin": "singlet", "reacting_bonds": ["Si–O 1.63 Å, order 1.34"], "charges_e": ["Si +0.61"], "dipole_D": 0.85, "symmetry_number": 1}, "RuCp(OH)(CO)2": {"spin": "singlet", "reacting_bonds": ["Ru–O 2.03 Å, order 0.85"], "charges_e": ["Ru +0.38"], "dipole_D": 3.45, "symmetry_number": 1}, "Si(OSiH3)3(CH2CH3)": {"spin": "singlet", "reacting_bonds": ["Si–C 1.84 Å, order 1.16"], "charges_e": ["Si +0.56"], "dipole_D": 0.24, "symmetry_number": 1}}, "reaction_enthalpy_at_298_K_kJ_mol": {"ωB97M-V": 130.2, "PW6B95-D3(BJ)": 127.8, "PBE0-D3(BJ)": 129.2, "r²SCAN-D4": 127.9, "range": "2.4 kJ/mol, 2% of their mean size", "signs": "agree"}, "of_which_zero_point_kJ_mol": -2.4, "reaction_entropy_at_298_K_J_mol_K": 0.4, "ωB97M-V_reaction_free_energy_at_1_bar_kJ_mol": {"100 °C": 130.0, "200 °C": 129.8, "300 °C": 129.6, "400 °C": 129.3}, "paths": [{"whole_spin": "singlet", "tries": 372, "path": "The lowest found. A lower one may exist.", "stages": [{"saddle_between": "the reactants' complex and the products' complex, by descents on the potential, whose saddle is like this one", "imaginary_mode_cm-1": "160i", "enthalpy_over_the_free_reactants_at_298_K_kJ_mol": {"ωB97M-V": 215.0, "PW6B95-D3(BJ)": 212.9, "PBE0-D3(BJ)": 224.6, "r²SCAN-D4": 228.9, "range": "16.0 kJ/mol, 7% of their mean size", "signs": "agree"}, "of_which_zero_point_kJ_mol": 2.9, "entropy_at_298_K_J_mol_K": -246.1, "parting": ["Ru–C 3.06 Å, order 0.11", "Si–O 1.73 Å, order 0.99"], "forming": ["Ru–O 2.68 Å, order 0.16", "Si–C 1.93 Å, order 1.00"], "charge_on_the_first_reactants_atoms_e": 0.53, "structure_Å": "Ru 0.00 0.00 0.00; C 3.06 0.19 -0.06; H 3.06 1.25 -0.37; H 2.05 -0.22 -0.36; C 4.09 -0.62 -0.84; H 4.05 -1.68 -0.57; H 3.96 -0.54 -1.94; H 5.11 -0.27 -0.61; C 0.11 -2.16 0.50; H 1.03 -2.73 0.38; C -0.27 -1.44 1.70; H 0.33 -1.39 2.61; C -1.49 -0.79 1.47; H -2.03 -0.16 2.18; C -1.87 -1.03 0.09; H -2.79 -0.70 -0.39; C -0.90 -1.95 -0.46; H -0.92 -2.36 -1.47; C 0.23 0.37 -1.84; O 0.29 0.51 -2.97; C -0.44 1.83 0.37; O -0.76 2.89 0.62; O 1.64 1.02 1.86; H 1.35 1.13 2.77; Si 3.08 0.05 1.87; O 4.60 0.73 2.06; Si 5.76 1.65 1.40; H 5.26 2.42 0.22; H 6.26 2.62 2.41; H 6.90 0.81 0.95; O 2.90 -0.04 3.64; Si 3.93 0.58 4.75; H 5.28 -0.02 4.73; H 3.34 0.31 6.09; H 4.07 2.06 4.62; O 2.94 -1.64 1.81; Si 3.01 -2.62 3.12; H 4.21 -2.46 3.96; H 3.04 -4.01 2.56; H 1.78 -2.56 3.96"}], "lowest_complexes_found": [{"what": "the reactants' complex", "enthalpy_over_the_free_reactants_at_298_K_kJ_mol": {"ωB97M-V": -29.1, "PW6B95-D3(BJ)": -32.3, "PBE0-D3(BJ)": -31.1, "r²SCAN-D4": -28.7, "range": "3.6 kJ/mol, 12% of their mean size", "signs": "agree"}, "entropy_at_298_K_J_mol_K": -202.7, "parting": ["Ru–C 2.13 Å, order 0.90", "Si–O 1.63 Å, order 1.31"], "forming": ["Ru–O 4.31 Å, order 0.00", "Si–C 4.09 Å, order 0.00"], "charge_on_the_first_reactants_atoms_e": 0.04}]}], "rates": {"°C": [100, 200, 300, 400], "log10_rate_constant_cm3_per_molecule_and_s": {"ωB97M-V": [-49.3, -42.7, -38.4, -35.3], "PW6B95-D3(BJ)": [-49.0, -42.5, -38.2, -35.1], "PBE0-D3(BJ)": [-50.7, -43.8, -39.3, -36.0], "r²SCAN-D4": [-51.3, -44.3, -39.7, -36.4], "range": [2.3, 1.8, 1.5, 1.3]}, "ωB97M-V_log10_chance_per_collision": [-39.7, -33.1, -28.8, -25.8], "ωB97M-V_limited_at_300_°C_by": "a saddle", "ωB97M-V_tunnelling_factor_at_the_highest_saddle": [1.0, 1.0, 1.0, 1.0]}, "run_times": ["search over shapes, conformers and spins, with the learned potential OrbMol-v2, 4 runs (17 to 23 atoms): 70 to 219 s each on 4 vCPUs (AMD EPYC, Intel Xeon).", "ωB97X-D3(BJ) relaxations and vibrations, and single points in four functionals, in PySCF, 2 runs (17 to 22 atoms): 2,532 to 4,046 s each on 8 vCPUs (AMD EPYC).", "ωB97X-D3(BJ) relaxations and vibrations, and single points in four functionals, in PySCF, 2 runs (18 to 23 atoms): 841 to 1,590 s each on 16 vCPUs (AMD EPYC, Intel Xeon).", "search for a reaction's path, with the learned potential OrbMol-v2, 3 runs (40 atoms): 4,287 to 4,796 s each on 16 vCPUs (AMD EPYC).", "ωB97X-D3(BJ) saddle search and vibrations, and single points in four functionals, in PySCF (40 atoms): 12,521 s on 32 vCPUs (AMD EPYC).", "ωB97X-D3(BJ) relaxation of a complex, its vibrations, and single points in four functionals, in PySCF (40 atoms): 19,224 s on 32 vCPUs (AMD EPYC)."]}